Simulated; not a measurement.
{"material": "P6₃/mmc Ho(0001) on F-43m ZrCoBi(110)", "family": "metals on semiconductors and insulators", "design": {"substrate": "ZrCoBi", "film": "Ho", "fit": 1}, "method": "One abrupt interface between two stoichiometric slabs in vacuum, at 0 K, with the film strained to the substrate. Indices are on the axes of each space group's standard setting. Each crystal was relaxed beforehand in r²SCAN+rVV10 in VASP. The learned potential PET-MAD ranked its faces and endings, and with D3 chose the arrangement, and but for magnetic metals and some other magnets set the film's thinning and inner displacements and each slab's far face, which DFT holds as they are. r²SCAN+rVV10 in our DFT code (PAW, 480 eV, dipole correction) relaxed up to 6 Å on each side of the interface, and the same atoms of each slab alone, for up to three pairs of endings. The values are those of the pair with the highest work of separation less the cost of its two cuts, which is the potential's less what the bare slabs gain in DFT. Band edges are those of the unstrained bulk crystals in HSE06, plus any spin–orbit shift from r²SCAN in VASP, lined up by the atoms' potentials in each slab's middle, and followed to the interface along any field there.", "check_against_measurements": {"summary": "The barriers were compared with published measurements on 249 pairs, whatever face was measured and with a pair's two barriers related by its measured gap, and were 0.45 eV off for electrons and 0.53 for holes (root mean square), with the largest misses on wide gaps. Their differences between two substrates under one metal beat predicting none, though for electrons only narrowly without the gaps of over 5 eV, but those between two metals on one substrate didn't: they were 0.44 eV off against 0.38, though 70% of those measured at 0.2 eV or more had the right sign. The works were compared with those of 62 pairs, mostly from liquid drops on ceramics or glass and then raised by 28% (the median by which the solid metals' calculated surface energies exceed their liquids' measured surface tensions), and were 0.76 J/m² too high on average, most of all on nitrides, SiC and diamond, and their differences were worse than predicting none (1.04 against 0.54 J/m²). The dipole is unchecked. Where two metals' barriers were calculated to differ by 0.65 eV or more, the measured difference was typically a third of that, so a ranking of metals is the calculation's, and may not hold in real contacts. The 25 electron barriers that were calculated at 0.6 eV or less, with 1.5 eV or more for holes, were 0.5 eV too low on average. About a fifth of the library was added after this comparison: most of its magnets, ordered alloys and semimetals, every crystal of over 24 atoms, and those with Pr, Nd or a noble gas. Eleven electron barriers with those metals, seven of them Cr's, were then 0.77 eV off, or 0.43 without Cr on BN, which was 2.2 eV too low. Three more were stopped unfinished.", "properties": {"electron barrier": {"bar": "missed, with an error in a change of substrate of 0.63 eV, against a bar of 0.40 and 1.31 for predicting no change", "least_change_taken_as_resolved": "0.65 eV"}, "hole barrier": {"bar": "missed, with an error in a change of substrate of 0.80 eV, against a bar of 0.40 and 1.71 for predicting no change", "least_change_taken_as_resolved": "0.8 eV"}}, "failed": {"a barrier's change between two metals on one substrate": "an error of 0.44 eV, against a bar of 0.40 and 0.38 for predicting no change", "work of separation": "an error in a change of 1.04 J/m², against a bar of 0.45 and 0.54 for predicting no change"}}, "known_limit": "Against measurements of liquid metals on crystals with a gap, this method's works of separation did worse than predicting no change. They are those of ideal, clean faces, and can be many times the measured ones, above all on diamond, SiC and nitrides. Where our DFT code holds a lanthanide's 4f shell in the core, it uses pslibrary's PAW files with an added f projector. That projector was set by agreement with VASP, so a repeat in VASP isn't wholly independent. Our DFT code often warns that a k-mesh, which is shifted off Γ, lacks the crystal's symmetry. For 107 bulk crystals with that warning, the HSE06 gaps were within 0.1 eV of VASP's. Its effect on the slabs is untested.", "warnings": ["The 4f electrons of Ho are held in the core, as for a trivalent atom, by pslibrary's PAW files with an added f projector that was set by agreement with VASP.", "Nothing tests how far the two crystals would react in time, or whether this interface could be grown. Other faces, endings or oxygen contents can give very different values."], "caution": "Some of these results are doubtful; see the notes after them.", "substrate": {"formula": "ZrCoBi", "space_group": "F-43m", "lattice_lengths_A": [6.167, 6.167, 6.167], "face": "(110)", "cells_in_the_ending": 1, "outer_planes_before_relaxing": "ZrCoBi, ZrCoBi at 2.2 Å", "on_the_relaxed_bare_face": "each element's outermost atom lies at a depth of 0.0 Å for Bi, 0.4 Å for Zr and 0.5 Å for Co", "hse06_gap_eV": 1.3, "r2scan_rvv10_gap_without_spin_orbit_coupling_eV": 1.14, "spin_orbit_coupling_included": true, "bare_ionisation_energy_eV": 4.5, "bare_electron_affinity_eV": 3.2}, "film": {"formula": "Ho", "space_group": "P6_3/mmc", "lattice_lengths_A": [3.595, 3.595, 5.544], "face": "(0001)", "cells_in_the_ending": 1, "outer_planes_before_relaxing": "Ho, Ho at 2.8 Å", "note": "The lattice lengths are the unstrained crystal's, and the bare levels the strained film's.", "bare_work_function_eV": 3.43}, "fit": "10 cells of Ho(0001) on 4 of ZrCoBi(110), with [1-100] along [001], in 107.6 Å² and 182 atoms; the film is strained by −0.9% and −2.9% in the plane and +1.7% along its normal", "values": {"electron_barrier_eV": 0.45, "hole_barrier_eV": 0.84, "work_of_separation_J_per_m2": 2.71, "shortest_distance_across_A": 2.62, "interface_dipole_eV": -0.23}, "standard_errors": {}, "definitions": {"electron_barrier_eV": "The substrate's conduction edge less the Fermi level.", "hole_barrier_eV": "The Fermi level less the substrate's valence edge.", "work_of_separation_J_per_m2": "The energy to part the interface into two relaxed slabs, with the film still strained.", "shortest_distance_across_A": "The shortest distance between an atom of the substrate and one of the film.", "interface_dipole_eV": "How far joining raises the film's levels against the substrate's, from where a common vacuum level puts them."}, "search": ["the learned potential PET-MAD, with D3's dispersion, relaxed 32 placings, and has a work of separation of 2.66 J/m² for this one", "ZrCoBi ends, before relaxing and in one cell of its face, in ZrCoBi, ZrCoBi at 2.2 Å", "Ho ends, before relaxing and in one cell of its face, in Ho, Ho at 2.8 Å", "the potential has no spin, and was given Y in place of Ho"], "other_endings": [], "bonding": "shortest distance across 2.62 Å (Ho–Co, the film's atom first); contacts within 1.17 times their covalent radii and 0.7 Å of both atoms' shortest: Ho–Co 5.6 per nm² at 2.62–3.56 Å, Ho–Zr 10.2 per nm² at 3.12–3.80 Å, Ho–Bi 11.2 per nm² at 3.13–3.82 Å", "structure": {"cell_A": [[0.0, 6.167, 0.0], [-17.444, 0.0, 0.0], [0.0, 0.0, 50.4]], "symbols": "Zr Co Bi Zr Co Bi Zr Co Bi Zr Co Bi Zr Co Bi Zr Co Bi Zr Co Bi Zr Co Bi Zr Co Bi Zr Co Bi Zr Co Bi Zr Co Bi Zr Co Bi Zr Co Bi Zr Co Bi Zr Co Bi Zr Co Bi Zr Co Bi Zr Co Bi Zr Co Bi Zr Co Bi Zr Co Bi Zr Co Bi Zr Co Bi Zr Co Bi Zr Co Bi Zr Co Bi Zr Co Bi Zr Co Bi Zr Co Bi Zr Co Bi Zr Co Bi Zr Co Bi Zr Co Bi Zr Co Bi Zr Co Bi Zr Co Bi Zr Co Bi Zr Co Bi Zr Co Bi Zr Co Bi Zr Co Bi Zr Co Bi Zr Co Bi Ho Ho Ho Ho Ho Ho Ho Ho Ho Ho Ho Ho Ho Ho Ho Ho Ho Ho Ho Ho Ho Ho Ho Ho Ho Ho Ho Ho Ho Ho Ho Ho Ho Ho Ho Ho Ho Ho Ho Ho Ho Ho Ho Ho Ho Ho Ho Ho Ho Ho", "substrate_atoms": 132, "positions_from_the_learned_potential_A": [[-13.09, 6.14, 7.5], [-10.91, 4.61, 7.57], [-13.09, 3.04, 7.13], [-10.9, 3.11, 9.46], [-13.09, 1.5, 9.5], [-10.9, 0.03, 9.6], [-13.08, 6.15, 11.74], [-10.9, 4.62, 11.73], [-13.08, 3.07, 11.69], [-10.9, 3.08, 13.88], [-13.08, 1.54, 13.88], [-10.9, 0.0, 13.88], [-13.08, 6.17, 16.06], [-10.9, 4.63, 16.06], [-13.08, 3.08, 16.06], [-10.9, 3.08, 18.24], [-13.08, 1.54, 18.24], [-10.9, 0.0, 18.24], [-13.08, 0.0, 20.42], [-10.9, 4.63, 20.42], [-13.08, 3.08, 20.42], [-10.9, 3.08, 22.6], [-13.08, 1.54, 22.6], [-10.9, 0.0, 22.6], [-13.09, 6.17, 24.75], [-10.9, 4.6, 24.75], [-13.1, 3.09, 24.76], [-10.9, 3.06, 26.92], [-13.07, 1.52, 26.88], [-10.9, 6.13, 26.88], [-13.03, 6.07, 28.98], [-10.89, 4.67, 29.23], [-13.04, 2.96, 29.14], [-8.73, 6.14, 7.5], [-6.55, 4.61, 7.57], [-8.73, 3.04, 7.13], [-6.54, 3.11, 9.46], [-8.73, 1.5, 9.5], [-6.54, 0.03, 9.6], [-8.72, 6.15, 11.74], [-6.54, 4.62, 11.73], [-8.72, 3.07, 11.69], [-6.54, 3.08, 13.88], [-8.72, 1.54, 13.88], [-6.54, 0.0, 13.88], [-8.72, 6.17, 16.06], [-6.54, 4.63, 16.06], [-8.72, 3.08, 16.06], [-6.54, 3.08, 18.24], [-8.72, 1.54, 18.24], [-6.54, 0.0, 18.24], [-8.72, 0.0, 20.42], [-6.54, 4.63, 20.42], [-8.72, 3.08, 20.42], [-6.54, 3.08, 22.6], [-8.72, 1.54, 22.6], [-6.54, 0.0, 22.6], [-8.72, 6.17, 24.75], [-6.53, 4.62, 24.76], [-8.71, 3.09, 24.76], [-6.53, 3.08, 26.97], [-8.73, 1.52, 26.87], [-6.55, 6.15, 26.91], [-8.75, 6.07, 28.97], [-6.61, 4.65, 29.18], [-8.75, 2.96, 29.13], [-4.36, 6.14, 7.5], [-2.18, 4.61, 7.57], [-4.36, 3.04, 7.13], [-2.18, 3.11, 9.46], [-4.36, 1.5, 9.5], [-2.18, 0.03, 9.6], [-4.36, 6.15, 11.74], [-2.18, 4.62, 11.73], [-4.36, 3.07, 11.69], [-2.18, 3.08, 13.88], [-4.36, 1.54, 13.88], [-2.18, 0.0, 13.88], [-4.36, 6.17, 16.06], [-2.18, 4.63, 16.06], [-4.36, 3.08, 16.06], [-2.18, 3.08, 18.24], [-4.36, 1.54, 18.24], [-2.18, 0.0, 18.24], [-4.36, 0.0, 20.42], [-2.18, 4.63, 20.42], [-4.36, 3.08, 20.42], [-2.18, 3.08, 22.6], [-4.36, 1.54, 22.6], [-2.18, 0.0, 22.6], [-4.36, 0.01, 24.77], [-2.18, 4.63, 24.77], [-4.35, 3.09, 24.78], [-2.17, 3.12, 26.99], [-4.38, 1.55, 26.95], [-2.18, 0.04, 26.93], [-4.4, 6.04, 29.02], [-2.2, 4.64, 29.03], [-4.38, 2.95, 29.28], [-0.0, 6.14, 7.5], [-15.27, 4.61, 7.57], [-0.0, 3.04, 7.13], [-15.26, 3.11, 9.46], [-0.0, 1.5, 9.5], [-15.27, 0.03, 9.6], [-17.44, 6.15, 11.74], [-15.26, 4.62, 11.73], [-0.0, 3.07, 11.69], [-15.26, 3.08, 13.88], [0.0, 1.54, 13.88], [-15.26, 0.0, 13.88], [0.0, 6.17, 16.06], [-15.26, 4.63, 16.06], [0.0, 3.08, 16.06], [-15.26, 3.08, 18.24], [0.0, 1.54, 18.24], [-15.26, 0.0, 18.24], [0.0, 0.0, 20.42], [-15.26, 4.63, 20.42], [0.0, 3.08, 20.42], [-15.26, 3.08, 22.6], [0.0, 1.54, 22.6], [-15.26, 0.0, 22.6], [-17.44, 0.01, 24.78], [-15.28, 4.62, 24.77], [-0.0, 3.09, 24.78], [-15.27, 3.08, 26.99], [-17.43, 1.55, 26.97], [-15.26, 6.16, 26.93], [-17.43, 6.03, 29.05], [-15.19, 4.65, 29.17], [-17.43, 2.95, 29.32], [-3.85, 1.54, 43.27], [-2.1, 0.47, 40.47], [-3.85, 1.52, 37.55], [-2.11, 0.41, 34.78], [-3.74, 1.37, 32.02], [-7.34, 1.54, 43.27], [-5.59, 0.47, 40.47], [-7.34, 1.52, 37.55], [-5.67, 0.47, 34.65], [-7.08, 1.47, 31.45], [-5.59, 4.62, 43.27], [-3.85, 3.56, 40.47], [-5.59, 4.6, 37.55], [-3.85, 3.56, 34.66], [-5.63, 4.62, 31.8], [-10.83, 1.54, 43.27], [-9.08, 0.47, 40.47], [-10.83, 1.52, 37.55], [-9.1, 0.52, 34.47], [-10.86, 1.5, 31.33], [-9.08, 4.62, 43.27], [-7.34, 3.56, 40.47], [-9.08, 4.6, 37.55], [-7.36, 3.53, 34.62], [-9.09, 4.62, 31.77], [-14.31, 1.54, 43.27], [-12.57, 0.47, 40.47], [-14.31, 1.52, 37.55], [-12.56, 0.51, 34.49], [-14.58, 1.46, 31.51], [-12.57, 4.62, 43.27], [-10.83, 3.56, 40.47], [-12.57, 4.6, 37.55], [-10.83, 3.56, 34.61], [-12.57, 4.62, 31.77], [-0.36, 1.54, 43.27], [-16.06, 0.47, 40.47], [-0.36, 1.52, 37.55], [-15.98, 0.46, 34.69], [-0.41, 1.37, 32.11], [-16.06, 4.62, 43.27], [-14.31, 3.56, 40.47], [-16.06, 4.6, 37.55], [-14.3, 3.52, 34.62], [-16.04, 4.61, 31.8], [-2.1, 4.62, 43.27], [-0.36, 3.56, 40.47], [-2.1, 4.6, 37.55], [-0.37, 3.58, 34.68], [-2.11, 4.55, 31.67]], "relaxed_positions_A": [[-13.09, 6.14, 7.5], [-10.91, 4.61, 7.57], [-13.09, 3.04, 7.13], [-10.9, 3.11, 9.46], [-13.09, 1.5, 9.5], [-10.9, 0.03, 9.6], [-13.08, 6.15, 11.74], [-10.9, 4.62, 11.73], [-13.08, 3.07, 11.69], [-10.9, 3.08, 13.88], [-13.08, 1.54, 13.88], [-10.9, 0.0, 13.88], [-13.08, 6.17, 16.06], [-10.9, 4.63, 16.06], [-13.08, 3.08, 16.06], [-10.9, 3.08, 18.24], [-13.08, 1.54, 18.24], [-10.9, 0.0, 18.24], [-13.08, 0.0, 20.42], [-10.9, 4.63, 20.42], [-13.08, 3.08, 20.42], [-10.9, 3.08, 22.6], [-13.08, 1.54, 22.6], [-10.9, 0.0, 22.6], [-13.09, 6.17, 24.76], [-10.9, 4.61, 24.78], [-13.1, 3.09, 24.77], [-10.9, 3.09, 26.93], [-13.06, 1.53, 26.91], [-10.9, 6.17, 26.9], [-13.04, 6.05, 29.02], [-10.89, 4.68, 29.31], [-13.05, 2.97, 29.16], [-8.73, 6.14, 7.5], [-6.55, 4.61, 7.57], [-8.73, 3.04, 7.13], [-6.54, 3.11, 9.46], [-8.73, 1.5, 9.5], [-6.54, 0.03, 9.6], [-8.72, 6.15, 11.74], [-6.54, 4.62, 11.73], [-8.72, 3.07, 11.69], [-6.54, 3.08, 13.88], [-8.72, 1.54, 13.88], [-6.54, 0.0, 13.88], [-8.72, 6.17, 16.06], [-6.54, 4.63, 16.06], [-8.72, 3.08, 16.06], [-6.54, 3.08, 18.24], [-8.72, 1.54, 18.24], [-6.54, 0.0, 18.24], [-8.72, 0.0, 20.42], [-6.54, 4.63, 20.42], [-8.72, 3.08, 20.42], [-6.54, 3.08, 22.6], [-8.72, 1.54, 22.6], [-6.54, 0.0, 22.6], [-8.72, 6.17, 24.76], [-6.53, 4.63, 24.79], [-8.71, 3.09, 24.77], [-6.53, 3.11, 26.99], [-8.73, 1.53, 26.9], [-6.55, 6.19, 26.94], [-8.76, 6.05, 29.03], [-6.61, 4.68, 29.23], [-8.76, 2.97, 29.14], [-4.36, 6.14, 7.5], [-2.18, 4.61, 7.57], [-4.36, 3.04, 7.13], [-2.18, 3.11, 9.46], [-4.36, 1.5, 9.5], [-2.18, 0.03, 9.6], [-4.36, 6.15, 11.74], [-2.18, 4.62, 11.73], [-4.36, 3.07, 11.69], [-2.18, 3.08, 13.88], [-4.36, 1.54, 13.88], [-2.18, 0.0, 13.88], [-4.36, 6.17, 16.06], [-2.18, 4.63, 16.06], [-4.36, 3.08, 16.06], [-2.18, 3.08, 18.24], [-4.36, 1.54, 18.24], [-2.18, 0.0, 18.24], [-4.36, 0.0, 20.42], [-2.18, 4.63, 20.42], [-4.36, 3.08, 20.42], [-2.18, 3.08, 22.6], [-4.36, 1.54, 22.6], [-2.18, 0.0, 22.6], [-4.36, 0.01, 24.79], [-2.18, 4.65, 24.8], [-4.35, 3.09, 24.8], [-2.18, 3.14, 27.04], [-4.38, 1.56, 26.98], [-2.18, 0.07, 26.95], [-4.41, 6.06, 29.07], [-2.19, 4.68, 29.11], [-4.39, 2.97, 29.32], [-0.0, 6.14, 7.5], [-15.27, 4.61, 7.57], [-0.0, 3.04, 7.13], [-15.26, 3.11, 9.46], [-0.0, 1.5, 9.5], [-15.27, 0.03, 9.6], [-17.44, 6.15, 11.74], [-15.26, 4.62, 11.73], [-0.0, 3.07, 11.69], [-15.26, 3.08, 13.88], [0.0, 1.54, 13.88], [-15.26, 0.0, 13.88], [0.0, 6.17, 16.06], [-15.26, 4.63, 16.06], [0.0, 3.08, 16.06], [-15.26, 3.08, 18.24], [0.0, 1.54, 18.24], [-15.26, 0.0, 18.24], [0.0, 0.0, 20.42], [-15.26, 4.63, 20.42], [0.0, 3.08, 20.42], [-15.26, 3.08, 22.6], [0.0, 1.54, 22.6], [-15.26, 0.0, 22.6], [-17.45, 0.01, 24.79], [-15.27, 4.63, 24.79], [-0.01, 3.1, 24.8], [-15.28, 3.11, 26.99], [-17.43, 1.57, 26.98], [-15.26, 6.2, 26.94], [-17.4, 6.05, 29.08], [-15.19, 4.68, 29.21], [-17.42, 2.97, 29.33], [-3.86, 1.52, 43.05], [-2.11, 0.45, 40.25], [-3.86, 1.5, 37.33], [-2.12, 0.35, 34.67], [-3.76, 1.32, 32.05], [-7.35, 1.52, 43.05], [-5.6, 0.45, 40.25], [-7.35, 1.5, 37.33], [-5.67, 0.42, 34.61], [-7.0, 1.48, 31.35], [-5.6, 4.6, 43.05], [-3.86, 3.54, 40.25], [-5.6, 4.58, 37.33], [-3.85, 3.53, 34.56], [-5.63, 4.65, 31.81], [-10.84, 1.52, 43.05], [-9.09, 0.45, 40.25], [-10.84, 1.5, 37.33], [-9.09, 0.49, 34.37], [-10.88, 1.48, 31.27], [-9.09, 4.6, 43.05], [-7.35, 3.54, 40.25], [-9.09, 4.58, 37.33], [-7.35, 3.49, 34.54], [-9.09, 4.62, 31.78], [-14.33, 1.52, 43.05], [-12.58, 0.45, 40.25], [-14.33, 1.5, 37.33], [-12.57, 0.48, 34.41], [-14.64, 1.45, 31.47], [-12.58, 4.6, 43.05], [-10.84, 3.54, 40.25], [-12.58, 4.58, 37.33], [-10.83, 3.55, 34.56], [-12.57, 4.64, 31.77], [-0.37, 1.52, 43.05], [-16.07, 0.45, 40.25], [-0.37, 1.5, 37.33], [-16.01, 0.4, 34.63], [-0.44, 1.3, 32.09], [-16.07, 4.6, 43.05], [-14.33, 3.54, 40.25], [-16.07, 4.58, 37.33], [-14.33, 3.49, 34.54], [-16.04, 4.62, 31.79], [-2.11, 4.6, 43.05], [-0.37, 3.54, 40.25], [-2.11, 4.58, 37.33], [-0.37, 3.52, 34.56], [-2.11, 4.5, 31.73]], "largest_force_eV_per_A": 0.032}, "notes_on_the_results": {"warnings": ["The slab of ZrCoBi carries a field, by which its levels are put 0.13 eV lower at the interface than in its middle. The values are less sure for that.", "Alone, the slab of ZrCoBi has states deep in its gap, as a face that isn't fully reconstructed does. Its bare levels, the dipole and the work may therefore be far from a real surface's, and so may the line-up where the crystals hardly bond."]}, "run_times": ["structure search with the learned potential PET-MAD and D3 (182 atoms): 169 s on 16 vCPUs (AMD EPYC).", "r²SCAN+rVV10 potentials and edges of a bulk crystal in our DFT code (3 atoms): 6 s on 16 vCPUs (AMD EPYC).", "HSE06 band edges of a bulk crystal in our DFT code (3 atoms): 12 s on 16 vCPUs (Intel Xeon).", "r²SCAN+rVV10 relaxation of a slab in our DFT code (182 atoms): 681 s on 60 vCPUs (AMD EPYC).", "r²SCAN+rVV10 single point of a slab in our DFT code (182 atoms): 451 s on 60 vCPUs (AMD EPYC).", "r²SCAN+rVV10 relaxation of a slab in our DFT code, 2 runs (50 to 132 atoms): 233 to 617 s each on 16 vCPUs (Intel Xeon).", "r²SCAN+rVV10 single point of a slab in our DFT code, 2 runs (50 to 132 atoms): 117 to 422 s each on 16 vCPUs (Intel Xeon)."]}